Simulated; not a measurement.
{"what": "One Cl atom of 5 eV hits bare Si(100), with buckled dimers (p(2×2)), along the normal, as an ion from a plasma would", "aimed_at": "a point 0.1 Å from the highest Si atom", "series": "Other records change one of the energy, the projectile, the angle, the aim and the surface.", "method": "Born–Oppenheimer dynamics on r²SCAN forces from plane-wave PAW DFT in VASP, at a cutoff of 400 eV, with the PAW files Si_GW, H_GW and Cl_h, the Γ point, Gaussian smearing of 0.08 eV and no dipole correction. Our script moved the atoms by velocity Verlet, with a varying time step. The slab was relaxed in r²SCAN, to forces of 0.04 eV/Å, and starts at rest, with no thermal or zero-point motion. The Cl arrives as a neutral atom with 5 eV far from the surface, and stands for an ion that has been neutralised on its way in. It starts spin-polarised, and the total spin is free to change. The atoms at the slab's back are on weak springs, with friction and a mass of at least 16 daltons, so that they take up the shock as a deep solid would. Atoms over 6.1 Å to the side of the first contact have a weaker friction, which takes up what would have spread sideways, unless the projectile has touched them or they're off their sites. Spin-polarised states are tried as atoms come loose. They're also tried every 70 steps while a bond is broken. If a trial's state is lower, and the atom or group that gains the moment is loose, that gets the difference back as motion, having been pulled back by too high a state. Otherwise the difference is lost. Whatever comes clear of the slab is taken out of the cell, and its energy is corrected for the rest of its way by calculating it and the slab apart. The run ends 60 fs after the last atom had 1 eV or was on its way out, or at a limit of time or steps. It goes on for up to 510 fs after the hardest collision while a halogen, or a projectile heavier than He, is driven in and most of the energy is potential, since it may then rebound. If a bond has changed, an atom other than H is over 2 Å from its place, or the slab has gained or lost an atom, it's then relaxed with its back held, which is a sudden quench.", "surface": "The slab was cut from the bulk crystal, with 7 atomic layers and an H-capped back. The lowest 2 layers and their H are held. The p(2×2) buckling stands in for the real face's closely related c(4×2). For this impact it was repeated sideways, to 2 times the area and thickened by 2.7 Å of its crystal. The cell is Si₁₄₄H₃₂, over 236 Å², and 11.9 Å thick. Here only 64 atoms count as its back, and the rest are free.", "known_errors": "This is one trajectory, and no yield or mean. The first collision changes smoothly with the aim and the energy, but what leaves and what damage stays can change wholly with a shift of a few tenths of an Å, as a real surface's vibrations would bring. The surface is undamaged, where one under a plasma is soon disordered. The electrons stay in their ground state, so an ion's neutralisation energy and any heating of the electrons are left out. Along the part of its path that lies no more than 1 Å outside the slab, Lindhard and Scharff's formula puts the projectile's loss to them at 0.2 eV (3% of its energy), which is only a rough guide for so slow an atom. The usual cells' sizes and frictions were tested with the learned potential NEP89 and a ZBL repulsion, on 780 impacts of Ar at 25 to 75 eV on 13 surfaces, against cells of about 800 to 1,500 atoms, which for the amorphous ones were wider but no deeper. The projectile's fate was the same in 97%, and the energy that it kept differed by a mean 0.4% of the impact's. Where either cell lost an atom off its top, both lost as many in about 70%. The counts of broken bonds differed by 28% of their mean. This sort of impact hasn't been checked against measurements.", "depths": "Depths count down from the host's top, which is the highest atom of its own elements in the slab at rest, outside any loose molecule, and are negative above that. Bonds are judged by distance.", "first_atoms_near_the_line_of_flight_in_r²SCAN": [{"atom": "Si", "depth_Å": 0.01, "off_the_line_by_Å": 0.1, "bonded_to": "3 Si", "its_shortest_bond_Å": 2.32}, {"atom": "Si", "depth_Å": 1.45, "off_the_line_by_Å": 1.82, "bonded_to": "4 Si", "its_shortest_bond_Å": 2.33}, {"atom": "Si", "depth_Å": 1.45, "off_the_line_by_Å": 1.99, "bonded_to": "4 Si", "its_shortest_bond_Å": 2.33}, {"atom": "Si", "depth_Å": 4.31, "off_the_line_by_Å": 1.22, "bonded_to": "4 Si", "its_shortest_bond_Å": 2.33}], "outcome_in_r²SCAN": "The Cl stays, and once relaxed lies 1.7 Å above the host's top, bonded to 1 Si (2.08 Å). Nothing leaves within 339 fs. Once relaxed, the slab's remaining atoms are within 0.6 Å of their places, and no bond between them is broken or new.", "the_trajectory_in_r²SCAN": {"fs": 339, "steps": 139, "the_projectile's_greatest_depth_Å": -0.19, "its_closest_approaches_Å": {"Si": 1.6}, "greatest_kinetic_energy_of_one_of_the_slab's_atoms_eV": {"Si": {"in_the_trajectory": 7.66, "from_a_head-on_collision_of_two_free_atoms": 4.93}}, "where_the_energy_is_at_the_end_eV": {"the_motion_of_all_that_left": 0.0, "the_motion_of_all_that_stayed": 3.09, "potential_energy": 0.49, "taken_up_by_friction": 1.45, "lost_by_the_total's_error": -0.04}, "some_steps": {"columns": ["fs", "the projectile's depth, Å", "its kinetic energy, eV", "its nearest atom, Å", "the slab's kinetic energy, eV", "the potential energy, eV"], "rows": [[1.3, -3.78, 5.73, "Si 3.79", 0.0, -0.73], [12.4, -3.15, 6.29, "Si 3.15", 0.01, -1.3], [22.8, -2.51, 7.55, "Si 2.50", 0.06, -2.6], [32.3, -1.88, 7.77, "Si 1.83", 0.12, -2.89], [38.6, -1.54, 2.37, "Si 1.60", 2.46, 0.25], [67.6, -1.28, 0.17, "Si 3.15", 4.95, -0.08], [109.2, -0.78, 0.47, "Si 3.00", 2.74, 1.82], [148.2, -0.23, 0.33, "Si 2.45", 2.07, 2.59], [205.0, -0.88, 1.83, "Si 2.20", 2.41, 0.44], [245.8, -1.59, 1.47, "Si 2.11", 3.17, -0.19], [269.8, -1.77, 1.08, "Si 2.10", 3.72, -0.53], [329.8, -1.88, 0.58, "Si 2.17", 3.05, 0.07]]}}, "the_hardest_collision": {"about": "The step with the greatest force on the projectile, before anything had left. Its potential energy counts from the slab at rest and the projectile far away, and is a single point in each method on r²SCAN's structures. ", "fs": 38.6, "depth_Å": -1.54, "nearest_atom": "Si", "distance_Å": 1.6, "r²SCAN_force_eV_per_Å": 24.8, "the_projectile's_kinetic_energy_eV": 2.37, "potential_energy_eV": {"r²SCAN": 0.25, "r²SCAN+rVV10": 0.16, "PBEsol": 0.03, "RPBE": 0.8}, "the_methods'_spread": "0.77 eV, which is 15% of the impact's energy"}, "afterwards": {"about": "The slab was relaxed in r²SCAN to forces of 0.04 eV/Å, which can leave a few tenths of an eV of strain. The lasting energy is that of this slab over the untouched slab's and the free projectile's. The other methods' are single points on r²SCAN's structures. One k-point couples the damage to its periodic images, so each method's value includes +0.13 eV, by which a shifted 2×2 mesh changes r²SCAN's on the same structures.", "lasting_energy_eV (negative is downhill)": {"r²SCAN": -3.83, "r²SCAN+rVV10": -3.94, "PBEsol": -3.79, "RPBE": -3.18}, "methods_on_its_sign": "they agree", "net_moment_before_and_after_μB": [0.0, 1.0], "the_projectile's_place": "2.22 -2.36 1.65"}, "starting_structure": {"about": "36 atoms at and beneath the first contact, relaxed in r²SCAN. All places are in Cartesian Å, with x and y from the aim, and z from the host's top. The line of flight crosses x = y = 0 at z = -0.01.", "cell": [[10.872, 10.872, 0.0], [-10.872, 10.872, 0.0], [0.0, 0.0, 25.9]], "r²SCAN_gap_on_these_k-points_eV": 0.43, "atoms": ["Si 4.44 0.87 0.00", "Si -1.00 -4.56 0.00", "Si -1.00 6.31 0.00", "Si -6.43 0.87 0.00", "Si -0.09 -0.03 -0.01", "Si -3.97 3.84 -0.70", "Si 1.47 -1.60 -0.71", "Si 2.88 2.43 -0.71", "Si -2.56 -3.00 -0.71", "Si 0.66 -3.66 -1.43", "Si -4.78 1.78 -1.43", "Si 6.10 1.78 -1.43", "Si 3.53 -0.79 -1.44", "Si -1.91 4.65 -1.43", "Si -1.91 -6.22 -1.43", "Si 0.82 1.62 -1.45", "Si -1.75 -0.95 -1.45", "Si 3.69 4.49 -1.45", "Si -4.62 -3.81 -1.45", "Si -0.55 3.14 -2.67", "Si -3.26 0.42 -2.67", "Si 4.89 -2.30 -2.68", "Si 2.17 -5.02 -2.67", "Si 2.18 0.41 -2.98", "Si -0.54 -2.30 -2.98", "Si 4.90 3.13 -2.98", "Si -3.26 -5.02 -2.98", "Si -1.93 1.80 -4.08", "Si 0.84 4.47 -4.08", "Si -4.60 -0.96 -4.08", "Si 3.51 -3.64 -4.08", "Si 0.79 -0.92 -4.31", "Si 3.55 1.75 -4.31", "Si -1.88 -3.68 -4.31", "Si -0.60 0.47 -5.55", "Si 2.19 -2.32 -5.55"]}, "run_times": ["r²SCAN relaxation in VASP (176 atoms): 1,310 s on 32 vCPUs (Intel Xeon).", "single points of a free atom or molecule in VASP, in several spin states (r²SCAN) (1 atoms): 28 s on 16 vCPUs (AMD EPYC).", "a leg of a r²SCAN trajectory in VASP, 4 runs (177 atoms): 2,684 to 7,421 s each on 32 vCPUs (AMD EPYC, Intel Xeon).", "r²SCAN relaxation in VASP, after an impact (177 atoms): 4,978 s on 32 vCPUs (AMD EPYC).", "single points in VASP (r²SCAN, r²SCAN+rVV10, PBEsol, RPBE), 3 runs (176 to 177 atoms): 286 to 1,886 s each on 32 vCPUs (AMD EPYC, Intel Xeon).", "single points of a free atom or molecule in VASP, in several spin states (r²SCAN, r²SCAN+rVV10, PBEsol, RPBE) (1 atoms): 68 s on 16 vCPUs (AMD EPYC).", "single point in VASP (r²SCAN), 2 runs (176 to 177 atoms): 540 to 2,003 s each on 32 vCPUs (Intel Xeon).", "r²SCAN single point in VASP, with Bader's charges by critic2 (176 atoms): 283 s on 32 vCPUs (AMD EPYC)."]}